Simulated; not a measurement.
{"property": "how strain changes a point defect's energies", "host": "rhombohedral LaAlO3", "formula": "LaAlO3", "defect": "Ca on a site of La paired with an interstitial H", "symbol": "Ca_La–H_i", "method": "Plane-wave PAW DFT, in a supercell of 160 sites with one k-point away from Γ, Gaussian smearing of 0.01 eV and no symmetry, at 0 K and without vibrations, dispersion or spin–orbit coupling. Each charge starts from its own lowest site, structure and spin, which a search of many sites, rebonded shapes and random moves had found in r²SCAN and HSE06, without strain and with an older build. HSE06 relaxed the atoms to 0.005 eV/Å without strain, and to 0.01 at each strain of the series. DD-r²SCAN, r²SCAN and HSEsol each moved the atoms again, without strain. Each method has its own lattice and elastic constants, and its cutoff's middle is 510 eV in HSE06, 570 eV in DD-r²SCAN, 570 eV in r²SCAN and 570 eV in HSEsol. DD-r²SCAN is a dielectric-dependent global hybrid on r²SCAN, whose 22.6% of exact exchange is the inverse of r²SCAN's optical permittivity. Each relaxed cell was searched for lower electronic states, with an open shell's net spin held. A strained one starts from the unstrained structure and magnetic order, so another form may come lower under strain. Dipoles come from the stress less the perfect supercell's, averaged over the defect's own symmetry. Charged formation energies have Kumagai and Oba's correction, with r²SCAN's static permittivity and its slope in the strain. Their dipoles take the band edge's own slope, in place of the program's estimated offset.", "known_error": "Against measurements, and as a share of their mean size, HSE06 missed the volumes of 12 dopants in Si, Ge, GaAs and diamond by 20% on average, the pressure shifts of 16 levels in Si, Ge, GaAs and InP by 19%, and the traceless dipoles of 6 defects in Si and diamond by 26%, with every clear sign right. Most of those levels' shifts are largely the band's own. No other host was checked, and so no oxide or nitride.", "definitions": "Strain and stress are positive in tension. The conventional cell's a lies along x and its b in the plane of x and y, and tensors are listed as xx, yy, zz, yz, xz and xy. The elastic dipole is minus the formation energy's slope in the strain, with the atoms' chemical potentials fixed. The relaxation volume is that energy's slope in the pressure, where 1 Å³ is 6.24 meV/GPa. It's the crystal's change of volume at a fixed number of sites. An atom's listed neighbours are only its nearest, and may leave out bonds that are over about a tenth longer. A charged defect's values depend on where its electrons go, and have the Fermi level tied to the valence band's top unless they name the conduction band. Where a strain splits either edge, dipoles and slopes take its mean, while the series takes the highest valence state and the lowest conduction one. Under biaxial strain the crystal is a film on the named plane with a free face, and under uniaxial stress a bar along the named direction with free sides, both by linear elasticity. Slopes are for the printed orientation under each equivalent plane or direction. The series takes at each sign the one that lowers the energy most, as if the defect could turn. Each charge is oriented and turned by itself, so the difference of two charges' printed slopes needn't be a level's. The values hold only for the printed form and its copies under the host's symmetry. Any form on an unlike site or along an unlike bond wasn't strained, though it can lie close in energy and have slopes of the other sign.", "notes": ["This host's stress is far from linear in a strain of 1%, so its elastic constants, and the volumes and slopes that rest on them, are rough.", "At the charge -2: In the search this pair lay above its separated parts at every Fermi level, so it isn't bound, and would last only while they can't move.", "All the methods share a supercell and k-point that needn't have the host's symmetry. Where an unpaired electron has nearly equal orbitals to choose from, that can pick one or turn the dipole.", "r²SCAN has no value for the charge +1, since a carrier spread over the supercell.", "At a uniaxial strain of +1% in HSE06, the charge +1 may have changed its form, as its energy is 15 meV higher than the stresses account for.", "The series has no value for the charge +1 at a biaxial strain of -2%, since the whole supercell distorted, so the strained host may not be stable around it.", "At a uniaxial strain of -1% in HSE06, the charge 0 may have changed its form, as an atom moved 0.47 Å.", "The series has no value for the charge 0 at a biaxial strain of -2% and a biaxial strain of -1%, since the whole supercell distorted, so the strained host may not be stable around it.", "At a biaxial strain of -2% in HSE06, the charge -2 may have changed its form, as an atom moved 0.16 Å and its energy is 118 meV higher than the stresses account for.", "At a uniaxial strain of +1% in HSE06, the charge -2 may have changed its form, as its energy is 17 meV higher than the stresses account for."], "host_crystal": {"space_group": "R-3c", "a_b_c_Å": {"HSE06": [5.359, 5.359, 13.07], "DD-r²SCAN": [5.341, 5.341, 13.046], "r²SCAN": [5.369, 5.369, 13.111], "HSEsol": [5.32, 5.32, 12.979]}, "volume_per_atom_Å3": {"HSE06": 10.83, "DD-r²SCAN": 10.74, "r²SCAN": 10.91, "HSEsol": 10.6}, "bulk_modulus_GPa": {"HSE06": 200, "DD-r²SCAN": 211, "r²SCAN": 200, "HSEsol": 211}, "elastic_constants_in_HSE06_GPa": {"C11": 333, "C12": 166, "C13": 95, "C14": 47, "C24": -47, "C33": 425, "C44": 115, "C56": 47, "C66": 83}, "band_gap_eV": {"HSE06": 5.46, "DD-r²SCAN": 6.22, "r²SCAN": 4.39, "HSEsol": 5.35}, "gap_under_pressure_meV_per_GPa": {"HSE06": -9.1, "DD-r²SCAN": -8.3, "r²SCAN": -5.9, "HSEsol": -11.1}, "dipole_to_add_per_unit_charge_for_the_conduction_band_in_HSE06_eV": [-3.9, -3.9, 2.6, 0.0, 0.0, 0.0]}, "states": [{"charge": 1, "net_spin_μB": 1, "structure_in_HSE06": {"point_group_within_0.04_Å": "1", "in_words": "One H lies between the sites, with 1 O at 0.98 Å. One Ca has 1 H at 2.29 Å, 6 O at 2.39 to 2.56 Å, 2 O at 2.72 to 2.82 Å and 4 Al at 2.99 to 3.24 Å, and lies 0.33 Å from a site of La, which in the perfect crystal has 12 neighbours at a mean 2.68 Å. The largest moments, in μB, are 0.53 on O and 0.18 on O.", "nearest_atoms_Å": ["H 0.74 -0.13 -0.87", "Ca -0.73 0.15 0.87", "O 0.61 -0.77 -1.59", "O 1.79 0.21 0.43", "O -0.46 1.65 -1.51", "O -2.05 0.78 2.78", "O -1.81 -1.97 0.56", "O -1.78 2.32 0.56", "O 0.64 1.08 2.72", "O -0.44 -1.40 2.81", "O -3.43 0.20 0.54", "Al -0.59 0.18 3.85", "Al -3.27 1.70 1.66", "Al -0.59 -2.90 1.66", "Al -3.25 -1.35 -0.50"]}, "Bader_charges_and_volumes_in_HSE06": "H +0.57 e and 1.3 Å³; Ca +1.62 e and 11.3 Å³; the perfect host's Al +2.59 e and 3.1 Å³; the perfect host's La +2.19 e and 16.3 Å³; the perfect host's O -1.59 e and 11.6 Å³", "elastic_dipole_eV": {"HSE06": [1.1, 4.8, 1.6, -2.8, 3.1], "DD-r²SCAN": [1.7, 1.5, -2.8, 2.5], "HSEsol": [1.0, 5.1, 0.7, -2.8, 0.0, 2.9]}, "relaxation_volume_Å3": {"HSE06": 2.0, "DD-r²SCAN": 1.9, "HSEsol": 1.8}, "relaxation_volume_with_the_Fermi_level_at_the_conduction_band_Å3": {"HSE06": 0.6, "DD-r²SCAN": 0.6, "HSEsol": 0.0}, "slopes_of_the_formation_energy": {"meV_per_%_of_biaxial_strain": {"(0 0 1)": {"HSE06": -53, "DD-r²SCAN": -53, "HSEsol": -58}}, "meV_per_%_of_strain_under_uniaxial_stress": {"[1 0 0]": {"HSE06": 0, "DD-r²SCAN": -10, "HSEsol": 2}, "[1 1 0]": {"HSE06": -57, "DD-r²SCAN": -48, "HSEsol": -57}, "[0 1 0]": {"HSE06": 23, "DD-r²SCAN": 20, "HSEsol": 23}}}}, {"charge": 0, "net_spin_μB": 0, "structure_in_HSE06": {"point_group_within_0.1_Å": "1", "in_words": "One H lies between the sites, with 1 O at 0.98 Å. One Ca has 1 H at 2.27 Å, 7 O at 2.40 to 2.67 Å, 2 O at 2.87 to 2.88 Å, 2 Al at 3.04 Å and 2 Al at 3.21 to 3.23 Å, and lies 0.31 Å from a site of La, which in the perfect crystal has 12 neighbours at a mean 2.68 Å.", "nearest_atoms_Å": ["H 0.77 -0.16 -0.82", "Ca -0.76 0.18 0.82", "O 0.64 -0.77 -1.58", "O 1.79 0.14 0.48", "O -0.38 1.69 -1.61", "O -2.03 0.76 2.79", "O -1.82 2.32 0.61", "O -1.80 -2.01 0.56", "O -0.41 -1.41 2.77", "O 0.66 1.08 2.76", "O -3.42 0.15 0.58", "O -2.05 -0.47 -1.66", "Al -3.25 1.70 1.67", "Al -0.57 0.15 3.85", "Al -3.23 -1.39 -0.50", "Al -0.57 -2.93 1.66"]}, "Bader_charges_and_volumes_in_HSE06": "H +0.57 e and 1.3 Å³; Ca +1.62 e and 11.3 Å³", "elastic_dipole_eV": {"HSE06": [1.3, -0.9, -2.8, -0.5], "DD-r²SCAN": [1.1, -0.8, -2.9, -0.4], "r²SCAN": [1.0, 2.5, -0.8, -2.7, -0.7], "HSEsol": [1.2, 2.9, -0.1, -0.9, -3.0, -0.5]}, "relaxation_volume_Å3": {"HSE06": 1.1, "DD-r²SCAN": 0.9, "r²SCAN": 0.9, "HSEsol": 1.0}, "slopes_of_the_formation_energy": {"meV_per_%_of_biaxial_strain": {"(0 0 1)": {"HSE06": -38, "DD-r²SCAN": -39, "r²SCAN": -36, "HSEsol": -42}}, "meV_per_%_of_strain_under_uniaxial_stress": {"[1 0 0]": {"HSE06": -4, "DD-r²SCAN": -3, "r²SCAN": -2, "HSEsol": 0}, "[1 1 0]": {"HSE06": -19, "DD-r²SCAN": -23, "r²SCAN": -17, "HSEsol": -24}, "[0 1 0]": {"HSE06": -2, "DD-r²SCAN": -2, "r²SCAN": -5, "HSEsol": 1}}}}, {"charge": -2, "net_spin_μB": 0, "structure_in_HSE06": {"point_group_within_0.1_Å": "1", "in_words": "One H lies between the sites, with 1 Ca at 1.91 Å, 1 La at 2.01 Å and 4 O at 2.15 to 2.22 Å. One Ca has 1 H at 1.91 Å, 7 O at 2.41 to 2.68 Å, 1 O at 2.92 Å, 4 Al at 3.06 to 3.11 Å and 1 La at 3.47 Å, and lies 0.34 Å from a site of La, which in the perfect crystal has 12 neighbours at a mean 2.68 Å. The host's other largest moves are O by 0.39 Å and O by 0.38 Å.", "nearest_atoms_Å": ["H 0.03 0.78 0.55", "Ca -0.03 -0.78 -0.55", "La -0.05 2.42 1.71", "O 1.47 2.11 -0.37", "O 1.45 0.36 2.10", "O -1.57 0.15 1.95", "O -1.56 1.89 -0.49", "O -1.44 -1.18 -2.50", "O -1.41 -2.75 -0.29", "O 2.39 -0.50 -0.35", "O 1.26 -1.44 -2.62", "O 1.29 -2.98 -0.44", "O 0.13 1.04 -2.51", "O 0.13 -2.03 1.81", "O -2.93 -0.50 -0.35", "Al 2.62 -2.04 -1.44", "Al -0.07 -0.51 -3.61", "Al -0.07 -3.59 0.73", "Al -2.73 -2.05 -1.44", "La -0.07 -3.62 -2.54"]}, "Bader_charges_and_volumes_in_HSE06": "H -0.54 e and 5.4 Å³; Ca +1.55 e and 11.3 Å³", "relaxation_volume_Å3": {"HSE06": 5.1, "DD-r²SCAN": 4.8, "r²SCAN": 4.5, "HSEsol": 4.7}, "relaxation_volume_with_the_Fermi_level_at_the_conduction_band_Å3": {"HSE06": 8.0, "DD-r²SCAN": 7.5, "r²SCAN": 6.4, "HSEsol": 8.2}, "slopes_of_the_formation_energy": {"meV_per_%_of_biaxial_strain": {"(0 0 1)": {"HSE06": -8, "DD-r²SCAN": -25, "r²SCAN": -15, "HSEsol": -6}}, "meV_per_%_of_strain_under_uniaxial_stress": {"[1 0 0]": {"HSE06": -139, "DD-r²SCAN": -124, "r²SCAN": -125, "HSEsol": -148}, "[1 1 0]": {"HSE06": 64, "DD-r²SCAN": 51, "r²SCAN": 55, "HSEsol": 71}, "[0 1 0]": {"HSE06": 69, "DD-r²SCAN": 56, "r²SCAN": 59, "HSEsol": 74}}}}], "levels": [{"transition": "(+1/0)", "above_the_valence_band_eV": {"HSE06": 0.17, "DD-r²SCAN": 0.58, "HSEsol": 0.13}, "growth_of_its_distance_from_the_valence_band_meV_per_GPa": {"HSE06": -5, "DD-r²SCAN": -6, "HSEsol": -5}, "growth_of_its_distance_from_the_conduction_band_meV_per_GPa": {"HSE06": -4, "DD-r²SCAN": -2, "HSEsol": -6}}, {"transition": "(0/-2)", "above_the_valence_band_eV": {"HSE06": 4.58, "DD-r²SCAN": 5.08, "r²SCAN": 3.72, "HSEsol": 4.63}, "growth_of_its_distance_from_the_valence_band_meV_per_GPa": {"HSE06": 12, "DD-r²SCAN": 12, "r²SCAN": 11, "HSEsol": 11}, "growth_of_its_distance_from_the_conduction_band_meV_per_GPa": {"HSE06": -21, "DD-r²SCAN": -21, "r²SCAN": -17, "HSEsol": -22}}], "agreement_of_the_methods": "Each of the defect's volumes and slopes has 3 to 4 methods. Of the 18 that aren't close to zero, they differ on the sign of 1 (the uniaxial slope for the charge +1 on [1 0 0]), and their range is a median 22% of the largest size. They agree on the order of the charges' volumes. With r²SCAN in a supercell of 330 sites with its own shape and k-point, the relaxation volume of the charge 0 is 0.8 Å³ against 0.9, which differs by 0% of the host's volume per atom. Its dipole's components change by up to 0.4 eV and its principal values by 0.2, of at most 3.2. With r²SCAN in a supercell of 330 sites with its own shape and k-point, the relaxation volume of the charge -2 is 4.3 Å³ against 4.5, which differs by 2% of the host's volume per atom. Its dipole's components change by up to 3.3 eV and its principal values by 3.5, of at most 11.8, so its shape and the slopes that follow from it aren't settled.", "series_in_HSE06": {"hydrostatic_pressure": {"volume_change_%": [-1.5, 0.0, 1.5], "pressure_GPa": [3.1, 0.0, -2.89], "band_gap_eV": [5.426, 5.456, 5.486], "charge_+1": {"change_in_formation_energy_meV": [35, 0, -40], "the_same_at_the_conduction_band_meV": [5, 0, -11], "mean_distance_from_H_to_its_1_nearest_O_Å": [0.98, 0.978, 0.978], "mean_distance_from_Ca_to_its_1_nearest_H_Å": [2.273, 2.294, 2.316]}, "charge_0": {"change_in_formation_energy_meV": [20, 0, -23], "mean_distance_from_H_to_its_1_nearest_O_Å": [0.982, 0.981, 0.981], "mean_distance_from_Ca_to_its_1_nearest_H_Å": [2.246, 2.265, 2.285]}, "charge_-2": {"change_in_formation_energy_meV": [93, 0, -94], "mean_distance_from_H_to_its_1_nearest_Ca_Å": [1.904, 1.913, 1.923], "mean_distance_from_Ca_to_its_1_nearest_H_Å": [1.904, 1.913, 1.923]}, "(+1/0)_above_the_valence_band_eV": [0.156, 0.172, 0.189], "(0/-2)_above_the_valence_band_eV": [4.619, 4.583, 4.547]}, "biaxial_strain_on_(0 0 1)": {"strain_%": [-2.0, -1.0, 0.0, 1.0, 2.0], "stress_GPa": [-9.81, -4.72, 0.0, 4.4, 8.5], "volume_change_per_unit_strain": 1.55, "band_gap_eV": [5.244, 5.36, 5.456, 5.516, 5.526], "rise_of_the_valence_top_beyond_its_mean_slope_meV": [13, 3, 0, 23, 87], "charge_+1": {"change_in_formation_energy_meV": [null, -7, 0, -51, -84], "the_same_at_the_conduction_band_meV": [null, -103, 0, 9, -14], "mean_distance_from_H_to_its_1_nearest_O_Å": [null, 0.969, 0.978, 0.984, 0.987], "mean_distance_from_Ca_to_its_1_nearest_H_Å": [null, 2.308, 2.294, 2.295, 2.297]}, "charge_0": {"change_in_formation_energy_meV": [null, null, 0, -42, -92], "mean_distance_from_H_to_its_1_nearest_O_Å": [null, null, 0.981, 0.986, 0.99], "mean_distance_from_Ca_to_its_1_nearest_H_Å": [null, null, 2.265, 2.279, 2.292]}, "charge_-2": {"change_in_formation_energy_meV": [92, -19, 0, -79, -272], "mean_distance_from_H_to_its_1_nearest_Ca_Å": [1.894, 1.903, 1.913, 1.921, 1.929], "mean_distance_from_Ca_to_its_1_nearest_H_Å": [1.894, 1.903, 1.913, 1.921, 1.929]}, "(+1/0)_above_the_valence_band_eV": [null, null, 0.172, 0.18, 0.163], "(0/-2)_above_the_valence_band_eV": [null, null, 4.583, 4.565, 4.493]}, "uniaxial_stress_along_[1 0 0]_unless_another_is_named": {"strain_%": [-1.0, 0.0, 1.0], "stress_GPa": [-2.82, 0.0, 3.0], "volume_change_per_unit_strain": 0.34, "band_gap_eV": [4.99, 5.456, 5.163], "rise_of_the_valence_top_beyond_its_mean_slope_meV": [78, 0, 32], "charge_+1": {"direction": ["[0 1 0]", null, "[1 1 0]"], "change_in_formation_energy_meV": [79, 0, 14], "the_same_at_the_conduction_band_meV": [-387, 0, -280], "mean_distance_from_H_to_its_1_nearest_O_Å": [0.974, 0.978, 0.976], "mean_distance_from_Ca_to_its_1_nearest_H_Å": [2.324, 2.294, 2.309]}, "charge_0": {"direction": ["[0 1 0]", null, "[1 1 0]"], "change_in_formation_energy_meV": [-20, 0, -2], "mean_distance_from_H_to_its_1_nearest_O_Å": [0.98, 0.981, 0.975], "mean_distance_from_Ca_to_its_1_nearest_H_Å": [2.288, 2.265, 2.28]}, "charge_-2": {"direction": ["[0 1 0]", null, "[1 0 0]"], "change_in_formation_energy_meV": [-189, 0, -149], "mean_distance_from_H_to_its_1_nearest_Ca_Å": [1.907, 1.913, 1.907], "mean_distance_from_Ca_to_its_1_nearest_H_Å": [1.907, 1.913, 1.907]}, "(+1/0)_above_the_valence_band_eV": [0.073, 0.172, 0.156], "(0/-2)_above_the_valence_band_eV": [4.499, 4.583, 4.51]}}, "run_times": ["HSE06 relaxation and search for lower states of the perfect supercell, in the DFT code (160 atoms): 37 s on one H200.", "HSE06 relaxation and search for lower states, in the DFT code, 3 runs (161 atoms): 36 to 42 s each on one H100.", "HSE06 relaxations and searches for lower states under strain of the perfect supercell, in the DFT code, 5 runs (160 atoms): 50 to 96 s each on one H200.", "HSE06 relaxations and searches for lower states under strain, in the DFT code, 3 runs (161 atoms): 234 to 286 s each on one H100.", "DD-r²SCAN relaxation and search for lower states of the perfect supercell, in the DFT code (160 atoms): 49 s on one H200.", "DD-r²SCAN relaxation and search for lower states, in the DFT code, 3 runs (161 atoms): 41 to 69 s each on one H100.", "r²SCAN relaxation and search for lower states of the perfect supercell, in the DFT code (160 atoms): 339 s on 8 vCPUs (AMD EPYC).", "r²SCAN relaxation and search for lower states, in the DFT code, 3 runs (161 atoms): 245 to 810 s each on 8 vCPUs (AMD EPYC 9755).", "HSEsol relaxation and search for lower states of the perfect supercell, in the DFT code (160 atoms): 37 s on one H200.", "HSEsol relaxation and search for lower states, in the DFT code, 3 runs (161 atoms): 45 to 55 s each on one H100.", "r²SCAN relaxation and search for lower states of the perfect supercell, in the DFT code (330 atoms): 1,852 s on 16 vCPUs (Intel Xeon).", "r²SCAN relaxation and search for lower states, in the DFT code, 3 runs (331 atoms): 661 to 1,431 s each on 16 vCPUs (AMD EPYC 9755, Intel Xeon 6975P-C)."]}